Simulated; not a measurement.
{"formula": "Fr3ZnH5", "space_group": "I4/mcm", "property": "band gap", "method": {"name": "HSE06, without phonons or spin–orbit coupling, but for the values that name the coupling", "program": "dft", "known_error": "In our tests on 150 semiconductors to which it gave 1 to 4 eV, HSE06 missed the measured gap by 0.3 eV on average, and was up to about 1 eV too narrow in ionic ones."}, "notes": ["HSE06's band edges were sought on its k-mesh, at points where the ground state's bands lie at or near their edges, and where its own levels pointed to a narrower gap. So a place that symmetry doesn't fix is usually taken from those bands, and is only rough.", "The change that spin–orbit coupling makes to the gap is from HSE06 made self-consistent with it.", "Coordinates of k are in the reciprocal axes of the conventional cell.", "The remaining notes are on the crystal's structure and ground state.", "Nearly all the compounds of Fr from which the hull is built are copies of like elements' compounds, so a missing competing phase is likelier than usual."], "values": {"band_gap_eV": 3.33, "gap_type": "indirect, but nearly direct", "valence_top_at": "Γ", "conduction_bottom_at": "near k = (0.13, 0.13, 0)", "least_direct_gap_eV": 3.35, "least_direct_gap_at": "Γ", "band_gap_with_spin_orbit_eV": 3.3, "least_direct_gap_with_spin_orbit_eV": 3.32}, "structure": {"cell": {"a": 8.425, "c": 12.433}, "sites": [["Fr", "4a", 0, 0, 0.25], ["Fr", "8h", 0.1788, 0.6788, 0], ["Zn", "4b", 0, 0.5, 0.25], ["H", "4c", 0, 0, 0], ["H", "16l", 0.1129, 0.6129, 0.3281]], "relaxed_in": "r²SCAN", "starting_structure": "a guess, made by putting other elements into another crystal's structure, with its cell estimated from like compounds, by learned potentials and a fit to DFT's volumes"}, "ground_state": {"method": "r²SCAN", "program": "dft", "energy_above_hull_meV_per_atom": 0, "band_gap_eV": 2.85, "band_gap_with_spin_orbit_eV": 2.83, "magnetic_order": "none"}, "notes_on_the_results": {"notes": ["At their nearest, the two edges' k-points lie 0.14 Å⁻¹ apart."]}, "run_times": {"this_property": ["HSE06 single point with band energies (18 atoms, 3×3×3 k-mesh, bands at 2 k-points): 16 s on 32 vCPUs (Intel Xeon).", "HSE06 single point with band energies (18 atoms, 2×2×2 k-mesh, bands at 1 k-point): 14 s on 16 vCPUs (Intel Xeon).", "HSE06+SOC single point with band energies (18 atoms, 2×2×2 k-mesh, bands at 1 k-point): 10 min on 32 vCPUs (Intel Xeon).", "Together these used 5.7 vCPU-hours."]}}